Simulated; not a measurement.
{"material": "F-43m GaN(110) on P2₁/c As₂Se₃(010)", "family": "junctions of semiconductors and insulators", "design": {"substrate": "As2Se3", "film": "GaN F-43m", "fit": 1}, "method": "One abrupt interface between two stoichiometric slabs in vacuum, at 0 K, with the film strained to the substrate. Indices are on the axes of each space group's standard setting. Each crystal was relaxed beforehand in r²SCAN+rVV10 in VASP. The learned potential PET-MAD ranked its faces and endings, and with D3 chose the arrangement, and but for magnetic metals and some other magnets set the film's thinning and inner displacements and each slab's far face, which DFT holds as they are. r²SCAN+rVV10 in our DFT code (PAW, 480 eV, dipole correction) relaxed up to 6 Å on each side of the interface, and the same atoms of each slab alone, for up to three pairs of endings. The values are those of the pair with the highest work of separation less the cost of its two cuts, which is the potential's less what the bare slabs gain in DFT. Band edges are those of the unstrained bulk crystals in HSE06, plus any spin–orbit shift from r²SCAN in VASP, lined up by the atoms' potentials in each slab's middle, and followed to the interface along any field there.", "check_against_measurements": {"summary": "The valence offsets were compared with published measurements on 103 pairs, whatever face was measured, and the conduction offsets on 40, many of them derived from measured gaps. They were 0.91 and 0.93 eV off (root mean square). Half of the valence offsets were within 0.38 eV, but 19 missed by over 1 eV, and the worst by 3.9 eV. Sorted afterwards, those with a face that is said to be made neutral by a partly filled plane, or with a warning of a field, did no better than predicting no change, and those with a gap of over 6 eV were about 1.2 eV off. The work and the dipole are unchecked. About a fifth of the library was added after this comparison: most of its magnets, ordered alloys and semimetals, every crystal of over 24 atoms, and those with Pr, Nd or a noble gas.", "properties": {"valence offset": {"bar": "missed, with a mean error in a change of 0.92 eV, against a bar of 0.35 and 1.76 for predicting no change", "least_change_taken_as_resolved": "0.95 eV"}, "conduction offset": {"bar": "missed, with a mean error in a change of 0.70 eV, against a bar of 0.35 and 1.42 for predicting no change", "least_change_taken_as_resolved": "0.95 eV"}}}, "known_limit": "Our DFT code often warns that a k-mesh, which is shifted off Γ, lacks the crystal's symmetry. For 107 bulk crystals with that warning, the HSE06 gaps were within 0.1 eV of VASP's. Its effect on the slabs is untested.", "warnings": ["Nothing tests how far the two crystals would react in time, or whether this interface could be grown. Other faces, endings or oxygen contents can give very different values."], "caution": "Some of these results are doubtful; see the notes after them.", "substrate": {"formula": "As2Se3", "space_group": "P2_1/c", "lattice_lengths_A": [4.306, 9.982, 12.828], "face": "(010)", "cells_in_the_ending": 1, "outer_planes_before_relaxing": "Se₂, As₂Se at 1.0 Å, As₂Se at 2.2 Å, Se₂ at 3.0 Å", "on_the_relaxed_bare_face": "each element's outermost atom lies at a depth of 0.0 Å for Se and 0.8 Å for As", "hse06_gap_eV": 1.96, "r2scan_rvv10_gap_without_spin_orbit_coupling_eV": 1.47, "spin_orbit_coupling_included": true, "bare_ionisation_energy_eV": 5.66, "bare_electron_affinity_eV": 3.69}, "film": {"formula": "GaN", "space_group": "F-43m", "lattice_lengths_A": [4.497, 4.497, 4.497], "face": "(110)", "cells_in_the_ending": 1, "outer_planes_before_relaxing": "GaN, GaN at 1.6 Å", "on_the_relaxed_bare_face": "each element's outermost atom lies at a depth of 0.0 Å for N and 0.2 Å for Ga", "note": "The lattice lengths are the unstrained crystal's, and the bare levels the strained film's.", "hse06_gap_eV": 3.0, "r2scan_rvv10_gap_without_spin_orbit_coupling_eV": 2.14, "spin_orbit_coupling_included": true, "bare_ionisation_energy_eV": 6.6, "bare_electron_affinity_eV": 3.6}, "fit": "4 cells of GaN(110) on 1 of As₂Se₃(010), with [001] along [100], in 52.2 Å² and 146 atoms; the film is strained by −4.0% and −4.9% in the plane and +2.8% along its normal", "values": {"valence_offset_eV": -1.26, "conduction_offset_eV": -0.22, "work_of_separation_J_per_m2": 0.76, "shortest_distance_across_A": 1.96, "interface_dipole_eV": -0.32, "alignment": "staggered (type II), with the lower conduction edge in GaN and the higher valence edge in As₂Se₃"}, "standard_errors": {}, "definitions": {"valence_offset_eV": "The film's valence edge less the substrate's.", "conduction_offset_eV": "The film's conduction edge less the substrate's.", "work_of_separation_J_per_m2": "The energy to part the interface into two relaxed slabs, with the film still strained.", "shortest_distance_across_A": "The shortest distance between an atom of the substrate and one of the film.", "interface_dipole_eV": "How far joining raises the film's levels against the substrate's, from where a common vacuum level puts them."}, "search": ["the learned potential PET-MAD, with D3's dispersion, relaxed 32 placings, and has a work of separation of 0.76 J/m² for this one", "As₂Se₃ ends, before relaxing and in one cell of its face, in Se₂, As₂Se at 1.0 Å, As₂Se at 2.2 Å, Se₂ at 3.0 Å", "GaN ends, before relaxing and in one cell of its face, in GaN, GaN at 1.6 Å"], "other_endings": [], "bonding": "shortest distance across 1.96 Å (N–As, the film's atom first); contacts within 1.17 times their covalent radii and 0.7 Å of both atoms' shortest: N–As 1.9 per nm² at 1.96 Å, Ga–Se 5.7 per nm² at 2.46–2.55 Å", "structure": {"cell_A": [[4.306, 0.0, 0.0], [-0.109, 12.122, 0.0], [0.0, 0.0, 57.6]], "symbols": "Se Se As As Se Se As As Se Se Se Se As As Se Se As As Se Se Se Se As As Se Se As As Se Se Se Se As As Se Se As As Se Se Se Se As As Se Se As As Se Se Ga N Ga N Ga N Ga N Ga N Ga N Ga N Ga N Ga N Ga N Ga N Ga N Ga N Ga N Ga N Ga N Ga N Ga N Ga N Ga N Ga N Ga N Ga N Ga N Ga N Ga N Ga N Ga N Ga N Ga N Ga N Ga N Ga N Ga N Ga N Ga N Ga N Ga N Ga N Ga N Ga N Ga N Ga N Ga N Ga N Ga N Ga N Ga N", "substrate_atoms": 50, "positions_from_the_learned_potential_A": [[2.31, 10.37, 7.16], [2.38, 4.96, 7.31], [3.85, 12.05, 8.01], [3.94, 3.3, 8.15], [0.33, 7.64, 8.21], [2.53, 1.57, 9.15], [1.75, 9.35, 9.24], [1.75, 6.02, 9.36], [0.17, 11.0, 10.06], [0.22, 4.33, 10.24], [4.12, 7.92, 12.14], [4.18, 1.18, 12.43], [2.62, 6.2, 12.99], [2.61, 2.86, 13.21], [1.81, 10.65, 13.25], [4.01, 4.59, 14.21], [0.4, 8.92, 14.26], [0.52, 0.13, 14.48], [1.97, 7.25, 15.04], [2.02, 1.86, 15.33], [2.17, 10.26, 17.13], [2.23, 4.88, 17.42], [3.68, 11.99, 17.98], [3.8, 3.2, 18.2], [0.18, 7.53, 18.24], [2.39, 1.47, 19.21], [1.59, 9.26, 19.25], [1.58, 5.93, 19.47], [0.02, 10.94, 20.03], [0.07, 4.2, 20.32], [4.12, 7.92, 22.12], [4.18, 1.18, 22.41], [2.62, 6.2, 22.97], [2.61, 2.86, 23.19], [1.81, 10.65, 23.24], [4.01, 4.59, 24.2], [0.4, 8.92, 24.24], [0.52, 0.13, 24.46], [1.97, 7.25, 25.02], [2.02, 1.86, 25.31], [1.16, 10.06, 27.26], [1.2, 4.9, 27.6], [2.7, 11.62, 27.86], [2.76, 3.18, 28.06], [3.57, 7.28, 30.07], [1.45, 1.31, 28.94], [0.94, 9.11, 30.38], [0.98, 5.44, 30.12], [3.69, 10.97, 30.36], [3.72, 3.62, 30.43], [0.19, 2.85, 50.19], [3.54, 1.32, 50.44], [2.52, 4.36, 48.78], [1.41, 2.84, 48.73], [0.38, 2.84, 47.09], [3.54, 4.35, 47.12], [2.53, 4.36, 45.48], [1.41, 2.83, 45.48], [0.39, 2.84, 43.85], [3.55, 4.35, 43.84], [2.56, 1.33, 42.21], [1.41, 2.83, 42.21], [0.39, 2.84, 40.58], [3.58, 1.32, 40.58], [2.53, 4.36, 38.94], [1.41, 2.83, 38.94], [0.38, 2.85, 37.33], [3.55, 4.36, 37.32], [2.52, 4.36, 35.71], [1.4, 2.84, 35.72], [0.36, 2.85, 34.1], [3.55, 4.37, 34.09], [2.47, 4.3, 32.53], [1.35, 2.85, 32.49], [0.11, 11.94, 50.19], [3.46, 10.41, 50.44], [2.55, 1.33, 48.78], [1.33, 11.93, 48.73], [0.3, 11.93, 47.09], [3.57, 1.32, 47.12], [2.56, 1.33, 45.48], [1.33, 11.93, 45.48], [0.31, 11.93, 43.85], [3.58, 1.32, 43.84], [2.47, 10.42, 42.21], [1.33, 11.93, 42.21], [0.31, 11.93, 40.58], [3.49, 10.41, 40.58], [2.56, 1.33, 38.94], [1.33, 11.93, 38.94], [0.3, 11.93, 37.33], [3.58, 1.32, 37.33], [2.54, 1.32, 35.73], [1.32, 11.91, 35.72], [0.29, 11.93, 34.09], [3.56, 1.31, 34.11], [2.32, 1.33, 32.65], [1.29, 11.9, 32.49], [0.13, 8.91, 50.19], [3.48, 7.38, 50.44], [2.47, 10.42, 48.78], [1.36, 8.9, 48.73], [0.33, 8.9, 47.09], [3.48, 10.41, 47.12], [2.47, 10.42, 45.48], [1.35, 8.9, 45.48], [0.33, 8.9, 43.85], [3.49, 10.41, 43.84], [2.5, 7.39, 42.21], [1.35, 8.9, 42.21], [0.33, 8.9, 40.58], [3.52, 7.38, 40.58], [2.47, 10.42, 38.94], [1.35, 8.9, 38.94], [0.34, 8.9, 37.3], [3.49, 10.4, 37.31], [2.47, 10.41, 35.69], [1.36, 8.88, 35.63], [0.35, 8.91, 33.99], [3.5, 10.38, 34.05], [2.48, 10.52, 32.46], [1.39, 8.91, 32.26], [0.16, 5.88, 50.19], [3.51, 4.35, 50.44], [2.5, 7.39, 48.78], [1.39, 5.87, 48.73], [0.35, 5.87, 47.09], [3.51, 7.38, 47.12], [2.5, 7.39, 45.48], [1.38, 5.86, 45.48], [0.36, 5.87, 43.85], [3.52, 7.38, 43.84], [2.53, 4.36, 42.21], [1.38, 5.86, 42.21], [0.36, 5.87, 40.58], [3.55, 4.35, 40.58], [2.5, 7.39, 38.94], [1.38, 5.86, 38.94], [0.37, 5.88, 37.31], [3.52, 7.38, 37.29], [2.52, 7.39, 35.65], [1.38, 5.88, 35.67], [0.38, 5.87, 34.02], [3.54, 7.39, 33.97], [2.5, 7.33, 32.37], [1.38, 5.84, 32.38]], "relaxed_positions_A": [[2.31, 10.37, 7.16], [2.38, 4.96, 7.31], [3.85, 12.05, 8.01], [3.94, 3.3, 8.15], [0.33, 7.64, 8.21], [2.53, 1.57, 9.15], [1.75, 9.35, 9.24], [1.75, 6.02, 9.36], [0.17, 11.0, 10.06], [0.22, 4.33, 10.24], [4.12, 7.92, 12.14], [4.18, 1.18, 12.43], [2.62, 6.2, 12.99], [2.61, 2.86, 13.21], [1.81, 10.65, 13.25], [4.01, 4.59, 14.21], [0.4, 8.92, 14.26], [0.52, 0.13, 14.48], [1.97, 7.25, 15.04], [2.02, 1.86, 15.33], [2.17, 10.26, 17.13], [2.23, 4.88, 17.42], [3.68, 11.99, 17.98], [3.8, 3.2, 18.2], [0.18, 7.53, 18.24], [2.39, 1.47, 19.21], [1.59, 9.26, 19.25], [1.58, 5.93, 19.47], [0.02, 10.94, 20.03], [0.07, 4.2, 20.32], [4.12, 7.92, 22.12], [4.18, 1.18, 22.41], [2.62, 6.2, 22.97], [2.61, 2.86, 23.19], [1.81, 10.65, 23.24], [4.01, 4.59, 24.2], [0.4, 8.92, 24.24], [0.52, 0.13, 24.46], [1.97, 7.25, 25.02], [2.02, 1.86, 25.31], [1.19, 9.98, 27.34], [1.23, 4.91, 27.6], [2.7, 11.58, 27.85], [2.77, 3.19, 28.06], [3.59, 7.31, 30.03], [1.46, 1.3, 28.93], [0.94, 9.15, 30.34], [0.99, 5.43, 30.09], [3.69, 11.01, 30.36], [3.71, 3.61, 30.43], [0.19, 2.85, 50.2], [3.54, 1.33, 50.45], [2.53, 4.36, 48.78], [1.42, 2.84, 48.74], [0.38, 2.85, 47.1], [3.54, 4.35, 47.12], [2.53, 4.36, 45.48], [1.41, 2.84, 45.48], [0.39, 2.85, 43.85], [3.55, 4.35, 43.85], [2.56, 1.33, 42.22], [1.41, 2.84, 42.22], [0.39, 2.85, 40.58], [3.58, 1.32, 40.58], [2.53, 4.36, 38.95], [1.41, 2.84, 38.95], [0.39, 2.85, 37.33], [3.55, 4.37, 37.32], [2.52, 4.37, 35.7], [1.41, 2.84, 35.72], [0.37, 2.85, 34.09], [3.56, 4.38, 34.09], [2.47, 4.31, 32.52], [1.35, 2.86, 32.48], [0.11, 11.94, 50.2], [3.46, 10.42, 50.45], [2.55, 1.33, 48.78], [1.33, 11.93, 48.74], [0.3, 11.94, 47.1], [3.57, 1.32, 47.12], [2.56, 1.33, 45.48], [1.33, 11.93, 45.48], [0.31, 11.94, 43.85], [3.58, 1.32, 43.85], [2.48, 10.42, 42.22], [1.33, 11.93, 42.22], [0.31, 11.94, 40.58], [3.5, 10.42, 40.58], [2.56, 1.33, 38.95], [1.33, 11.93, 38.95], [0.31, 11.93, 37.33], [3.58, 1.32, 37.33], [2.54, 1.33, 35.73], [1.32, 11.92, 35.72], [0.3, 11.94, 34.08], [3.56, 1.32, 34.1], [2.33, 1.34, 32.62], [1.29, 11.91, 32.48], [0.14, 8.91, 50.2], [3.49, 7.39, 50.45], [2.47, 10.42, 48.78], [1.36, 8.9, 48.74], [0.33, 8.91, 47.1], [3.49, 10.42, 47.12], [2.48, 10.42, 45.48], [1.36, 8.9, 45.48], [0.34, 8.91, 43.85], [3.5, 10.42, 43.85], [2.51, 7.39, 42.22], [1.36, 8.9, 42.22], [0.34, 8.91, 40.58], [3.52, 7.38, 40.58], [2.48, 10.42, 38.95], [1.36, 8.9, 38.95], [0.35, 8.9, 37.29], [3.5, 10.4, 37.31], [2.48, 10.42, 35.68], [1.36, 8.89, 35.62], [0.37, 8.91, 33.96], [3.51, 10.39, 34.05], [2.48, 10.53, 32.45], [1.41, 8.93, 32.23], [0.17, 5.88, 50.2], [3.52, 4.36, 50.45], [2.5, 7.39, 48.78], [1.39, 5.87, 48.74], [0.36, 5.88, 47.1], [3.52, 7.39, 47.12], [2.51, 7.39, 45.48], [1.38, 5.87, 45.48], [0.37, 5.88, 43.85], [3.52, 7.38, 43.85], [2.53, 4.36, 42.22], [1.38, 5.87, 42.22], [0.37, 5.88, 40.58], [3.55, 4.35, 40.58], [2.51, 7.39, 38.95], [1.38, 5.87, 38.95], [0.37, 5.89, 37.31], [3.52, 7.39, 37.29], [2.53, 7.39, 35.64], [1.39, 5.89, 35.66], [0.39, 5.87, 34.0], [3.54, 7.4, 33.96], [2.52, 7.34, 32.34], [1.4, 5.85, 32.36]], "largest_force_eV_per_A": 0.048}, "notes_on_the_results": {"warnings": ["The joined cell has rearranged, moving an atom of Se in As₂Se₃ by 2.0 Å, and another search could end elsewhere."]}, "run_times": ["structure search with the learned potential PET-MAD and D3 (146 atoms): 361 s on 16 vCPUs (AMD EPYC).", "r²SCAN+rVV10 potentials and edges of a bulk crystal in our DFT code, 2 runs (2 to 20 atoms): 6 to 7 s each on 16 vCPUs (AMD EPYC).", "HSE06 band edges of a bulk crystal in our DFT code, 2 runs (2 to 20 atoms): 4 to 35 s each on 16 vCPUs (AMD EPYC).", "r²SCAN+rVV10 relaxation of a slab in our DFT code, 3 runs (50 to 146 atoms): 63 to 1,071 s each on 16 vCPUs (AMD EPYC, Intel Xeon).", "r²SCAN+rVV10 single point of a slab in our DFT code, 3 runs (50 to 146 atoms): 44 to 323 s each on 16 vCPUs (AMD EPYC, Intel Xeon)."]}